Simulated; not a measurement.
{"formula": "Ba4Ta2WO12", "space_group": "R3m", "property": "Bader charges", "method": {"name": "r²SCAN, with Bader's analysis of the density", "program": "our DFT code", "known_error": "In our tests on over 100 crystals, our DFT code's and VASP's mean charges of an element differed by 0.01 e in the median, and by about 0.3 e at most, in perchlorates, where our DFT code's match a calculation with all the electrons."}, "notes": ["Sites are numbered by element in the order of the structure's list, and are given only where an element's atoms differ by 0.05 e or more.", "A Bader charge is not an oxidation state: in a salt it's usually smaller, and in an alloy it also counts how the atoms share the space.", "Our own script averages the atoms' charges, and gives any maximum of the density on a bond between two like atoms of a non-metal or metalloid to those atoms.", "The values leave out spin–orbit coupling.", "The remaining notes are on the crystal's structure and ground state.", "In a wide-gap oxide of Ti, V, Nb, Ta, Mo or W, the gap in r²SCAN is typically 0 to 15% below the measured edge of absorption, by our tests.", "With spin–orbit coupling a gap in r²SCAN is usually too narrow, so it needn't be nearer the real one than the gap without."], "values": {"mean_charges_e": {"Ba": 1.62, "Ta": 2.94, "W": 3.06, "O": -1.28}, "charges_of_unlike_sites_e": {"Ta1": 2.98, "Ta2": 2.89, "O1": -1.27, "O2": -1.35, "O3": -1.35, "O4": -1.16}, "mean_basin_volumes_Å3": {"Ba": 21.6, "Ta": 9.2, "W": 8.9, "O": 13.2}}, "structure": {"cell": {"a": 5.779, "c": 28.181}, "sites": [["Ba", "3a", 0, 0, 0], ["Ba", "3a", 0, 0, 0.1505], ["Ba", "3a", 0, 0, 0.4218], ["Ba", "3a", 0, 0, 0.5782], ["Ta", "3a", 0, 0, 0.2883], ["Ta", "3a", 0, 0, 0.7105], ["W", "3a", 0, 0, 0.8671], ["O", "9b", 0.1634, 0.8366, 0.7418], ["O", "9b", 0.1639, 0.8361, 0.3269], ["O", "9b", 0.1654, 0.8346, 0.9137], ["O", "9b", 0.1754, 0.8246, 0.5026]], "relaxed_in": "r²SCAN", "starting_structure": "a guess, made by putting other elements into another crystal's structure, and relaxing or resizing it with learned potentials"}, "ground_state": {"method": "r²SCAN", "program": "our DFT code", "energy_above_hull_meV_per_atom": 0, "magnetic_order": "none"}, "run_times": {"this_property": ["Our DFT code, r²SCAN single point with Bader charges (19 atoms, 196 k-points): 36 s on 4 vCPUs (AMD EPYC)."]}}